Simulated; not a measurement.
{"series": "The (111) films of Mo (bcc), with N on the upper face", "what_changes": "the thickness", "about": "These values are gathered from the members' own records, and the series may have further members that aren't given here. A pair of members is compared in the methods that have both. The methods disagree on it if two put it in opposite orders, each by more than any stated margin, and it's otherwise too close to tell if one is within that margin. Signs are counted likewise. A percentage is null where the mean size is within the margin. Agreement between methods doesn't show that they're right.", "quantities": [{"quantity": "the ballistic conductance per area along [10-1], in 1/(fΩ m²)", "methods_and_checks": [{"for": ["0.73 nm, of Mo8N"], "about": "Plane-wave DFT in VASP, for perfect, free-standing cuts through the crystal, relaxed in r²SCAN, and scaled to each other method's lattice. The cover has one atom in each repeat of the bare film, or 5.8 per nm². It's perfectly ordered, so it changes the bands but scatters nothing. Its atoms lie 4.5 Å apart, in rows that are 3.9 Å apart and run at 60° to [10-1] and 30° to [1-21]. Sizes are nominal. The ballistic conductance counts the open channels at 300 K, and isn't a resistivity. It hasn't been checked against measurements."}, {"for": ["1.18 nm, of Mo13N"], "about": "Plane-wave DFT in VASP, for perfect, free-standing cuts through the crystal, relaxed in r²SCAN, and scaled to each other method's lattice. The cover has one atom in each repeat of the bare film, or 5.8 per nm². It's perfectly ordered, so it changes the bands but scatters nothing. Its atoms lie 4.5 Å apart, in rows that are 3.9 Å apart and run at 0° to [10-1] and 90° to [1-21]. Sizes are nominal. The ballistic conductance counts the open channels at 300 K, and isn't a resistivity. It hasn't been checked against measurements."}], "members": [{"member": "0.73 nm, of Mo8N", "note": "In PBEsol the conductance changes by over half within 0.1 eV of the chemical potential, so a small error in the levels would move it much.", "r²SCAN": 0.376, "PBEsol": 0.4, "RPBE": 0.388}, {"member": "1.18 nm, of Mo13N", "r²SCAN": 0.427, "PBEsol": 0.471, "RPBE": 0.424}], "agreement": {"margin": 0.03, "all methods": {"on_each_member's_sign": {"agree": 2, "disagree": 0}, "on_each_pair's_order": {"agree": 1, "disagree": 0}}, "PBEsol against r²SCAN": {"on_each_member's_sign": {"agree": 2, "disagree": 0}, "on_each_pair's_order": {"agree": 1, "disagree": 0}, "mean_difference": 0.034, "mean_absolute_difference_as_percent_of_the_mean_size": 8.5, "mean_absolute_difference_in_changes_between_members_as_percent_of_their_mean_size": 39.2}, "RPBE against r²SCAN": {"on_each_member's_sign": {"agree": 2, "disagree": 0}, "on_each_pair's_order": {"agree": 1, "disagree": 0}, "mean_difference": 0.0045, "mean_absolute_difference_as_percent_of_the_mean_size": 1.9, "mean_absolute_difference_in_changes_between_members_as_percent_of_their_mean_size": 29.4}}}, {"quantity": "the ballistic conductance per area along [1-21], in 1/(fΩ m²)", "methods_and_checks": [{"for": ["0.73 nm, of Mo8N"], "about": "Plane-wave DFT in VASP, for perfect, free-standing cuts through the crystal, relaxed in r²SCAN, and scaled to each other method's lattice. The cover has one atom in each repeat of the bare film, or 5.8 per nm². It's perfectly ordered, so it changes the bands but scatters nothing. Its atoms lie 4.5 Å apart, in rows that are 3.9 Å apart and run at 60° to [10-1] and 30° to [1-21]. Sizes are nominal. The ballistic conductance counts the open channels at 300 K, and isn't a resistivity. It hasn't been checked against measurements."}, {"for": ["1.18 nm, of Mo13N"], "about": "Plane-wave DFT in VASP, for perfect, free-standing cuts through the crystal, relaxed in r²SCAN, and scaled to each other method's lattice. The cover has one atom in each repeat of the bare film, or 5.8 per nm². It's perfectly ordered, so it changes the bands but scatters nothing. Its atoms lie 4.5 Å apart, in rows that are 3.9 Å apart and run at 0° to [10-1] and 90° to [1-21]. Sizes are nominal. The ballistic conductance counts the open channels at 300 K, and isn't a resistivity. It hasn't been checked against measurements."}], "members": [{"member": "0.73 nm, of Mo8N", "note": "In PBEsol the conductance changes by over half within 0.1 eV of the chemical potential, so a small error in the levels would move it much.", "r²SCAN": 0.413, "PBEsol": 0.436, "RPBE": 0.426}, {"member": "1.18 nm, of Mo13N", "r²SCAN": 0.435, "PBEsol": 0.472, "RPBE": 0.43}], "agreement": {"margin": 0.04, "all methods": {"on_each_member's_sign": {"agree": 2, "disagree": 0}, "on_each_pair's_order": {"agree": 0, "disagree": 0, "too_close_to_tell": 1}}, "PBEsol against r²SCAN": {"on_each_member's_sign": {"agree": 2, "disagree": 0}, "on_each_pair's_order": {"agree": 0, "disagree": 0, "too_close_to_tell": 1}, "mean_difference": 0.03, "mean_absolute_difference_as_percent_of_the_mean_size": 7.1, "mean_absolute_difference_in_changes_between_members_as_percent_of_their_mean_size": null}, "RPBE against r²SCAN": {"on_each_member's_sign": {"agree": 2, "disagree": 0}, "on_each_pair's_order": {"agree": 0, "disagree": 0, "too_close_to_tell": 1}, "mean_difference": 0.004, "mean_absolute_difference_as_percent_of_the_mean_size": 2.1, "mean_absolute_difference_in_changes_between_members_as_percent_of_their_mean_size": null}}}, {"quantity": "the adsorption energy over half a molecule, in eV", "methods_and_checks": [{"for": ["0.73 nm, of Mo8N"], "about": "Plane-wave DFT in VASP, for perfect, free-standing cuts through the crystal, relaxed in r²SCAN, and scaled to each other method's lattice. The cover has one atom in each repeat of the bare film, or 5.8 per nm². It's perfectly ordered, so it changes the bands but scatters nothing. Its atoms lie 4.5 Å apart, in rows that are 3.9 Å apart and run at 60° to [10-1] and 30° to [1-21]. Sizes are nominal. The ballistic conductance counts the open channels at 300 K, and isn't a resistivity. It hasn't been checked against measurements."}, {"for": ["1.18 nm, of Mo13N"], "about": "Plane-wave DFT in VASP, for perfect, free-standing cuts through the crystal, relaxed in r²SCAN, and scaled to each other method's lattice. The cover has one atom in each repeat of the bare film, or 5.8 per nm². It's perfectly ordered, so it changes the bands but scatters nothing. Its atoms lie 4.5 Å apart, in rows that are 3.9 Å apart and run at 0° to [10-1] and 90° to [1-21]. Sizes are nominal. The ballistic conductance counts the open channels at 300 K, and isn't a resistivity. It hasn't been checked against measurements."}], "members": [{"member": "0.73 nm, of Mo8N", "note": "In PBEsol the conductance changes by over half within 0.1 eV of the chemical potential, so a small error in the levels would move it much.", "r²SCAN": -1.76, "PBEsol": -1.9, "RPBE": -1.31}, {"member": "1.18 nm, of Mo13N", "r²SCAN": -1.64, "PBEsol": -1.78, "RPBE": -1.19}], "agreement": {"margin": 0.03, "all methods": {"on_each_member's_sign": {"agree": 2, "disagree": 0}, "on_each_pair's_order": {"agree": 1, "disagree": 0}}, "PBEsol against r²SCAN": {"on_each_member's_sign": {"agree": 2, "disagree": 0}, "on_each_pair's_order": {"agree": 1, "disagree": 0}, "mean_difference": -0.14, "mean_absolute_difference_as_percent_of_the_mean_size": 8.2, "mean_absolute_difference_in_changes_between_members_as_percent_of_their_mean_size": 0.0}, "RPBE against r²SCAN": {"on_each_member's_sign": {"agree": 2, "disagree": 0}, "on_each_pair's_order": {"agree": 1, "disagree": 0}, "mean_difference": 0.45, "mean_absolute_difference_as_percent_of_the_mean_size": 26.5, "mean_absolute_difference_in_changes_between_members_as_percent_of_their_mean_size": 0.0}}}]}